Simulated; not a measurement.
{"series": "Adsorbed atoms at the step along [1-11] on W(110)", "what_changes": "the guest", "about": "These values are gathered from the members' own records, and the series may have further members that aren't given here. A pair of members is compared in the methods that have both. The methods disagree on it if two put it in opposite orders, each by more than any stated margin, and it's otherwise too close to tell if one is within that margin. Signs are counted likewise. A percentage is null where the mean size is within the margin. Agreement between methods doesn't show that they're right.", "quantities": [{"quantity": "the binding to the step, in eV", "methods_and_checks": ["Single points in VASP on PBEsol's structures, each stretched to the method's own bulk lattice, at 0 K and with no reconstruction. The method missed our check of whether guests gather at steps: r²SCAN+rVV10 matched 27 of 29 observations on our usual k-mesh, but so does always guessing steps. The cell's size is the largest numerical error that we found. In PBEsol tests of guests on Cu, Mo and Ru, terraces about 1.5 times as wide moved the binding by 0.01 to 0.12 eV, which is 5 to 40% of those over 0.1 eV."], "members": [{"member": "C", "r²SCAN+rVV10": -0.23, "PBEsol": -0.15, "RPBE": -0.23}, {"member": "Cl", "r²SCAN+rVV10": 0.67, "PBEsol": 0.54, "RPBE": 0.71}, {"member": "F", "r²SCAN+rVV10": 0.99, "PBEsol": 0.88, "RPBE": 0.78}, {"member": "H", "r²SCAN+rVV10": 0.27, "PBEsol": 0.18, "RPBE": 0.26}, {"member": "N", "r²SCAN+rVV10": -0.09, "PBEsol": -0.08, "RPBE": -0.05}, {"member": "O", "r²SCAN+rVV10": 0.34, "PBEsol": 0.28, "RPBE": 0.45}], "agreement": {"margin": 0.05, "all methods": {"on_each_member's_sign": {"agree": 5, "disagree": 0, "too_close_to_tell": 1}, "on_each_pair's_order": {"agree": 15, "disagree": 0}}, "PBEsol against r²SCAN+rVV10": {"on_each_member's_sign": {"agree": 6, "disagree": 0}, "on_each_pair's_order": {"agree": 15, "disagree": 0}, "mean_difference": -0.05, "mean_absolute_difference_as_percent_of_the_mean_size": 18.5, "mean_absolute_difference_in_changes_between_members_as_percent_of_their_mean_size": 17.0}, "RPBE against r²SCAN+rVV10": {"on_each_member's_sign": {"agree": 5, "disagree": 0, "too_close_to_tell": 1}, "on_each_pair's_order": {"agree": 15, "disagree": 0}, "mean_difference": -0.005, "mean_absolute_difference_as_percent_of_the_mean_size": 15.8, "mean_absolute_difference_in_changes_between_members_as_percent_of_their_mean_size": 21.2}}}]}